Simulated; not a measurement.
{"formula": "Ca11ZnSb9", "space_group": "Iba2", "property": "Bader charges", "method": {"name": "r²SCAN+rVV10, with Bader's analysis of the density", "program": "our DFT code", "known_error": "In our tests on over 100 crystals, our DFT code's and VASP's mean charges of an element differed by 0.01 e in the median, and by about 0.3 e at most, in perchlorates, where our DFT code's match a calculation with all the electrons."}, "notes": ["Sites are numbered by element in the order of the structure's list, and are given only where an element's atoms differ by 0.05 e or more.", "A Bader charge is not an oxidation state: in a salt it's usually smaller, and in an alloy it also counts how the atoms share the space.", "Our own script averages the atoms' charges, and gives any maximum of the density on a bond between two like atoms of a non-metal or metalloid to those atoms.", "Electrons between the atoms, as in an electride, count as an atom's unless the density has a maximum there.", "The values leave out spin–orbit coupling."], "structure": {"cell": {"a": 11.77, "b": 12.278, "c": 16.78}, "sites": [["Ca", "4a", 0, 0, 0], ["Ca", "8c", 0.0731, 0.2767, 0.0241], ["Ca", "8c", 0.0905, 0.2709, 0.3451], ["Ca", "8c", 0.1574, 0.1736, 0.6862], ["Ca", "8c", 0.1838, 0.4406, 0.8128], ["Ca", "8c", 0.1844, 0.4454, 0.5562], ["Zn", "4a", 0, 0, 0.2885], ["Sb", "4b", 0, 0.5, 0.4334], ["Sb", "8c", 0.0386, 0.3877, 0.1872], ["Sb", "8c", 0.1287, 0.1179, 0.1817], ["Sb", "8c", 0.1465, 0.1368, 0.8715], ["Sb", "8c", 0.1765, 0.177, 0.5046]], "relaxed_in": "r²SCAN+rVV10", "starting_structure": "a guess, made by putting other elements into another crystal's structure, and relaxing or resizing it with learned potentials"}, "values": {"mean_charges_e": {"Ca": 1.39, "Zn": 0.09, "Sb": -1.7}, "charges_of_unlike_sites_e": {"Ca1": 1.37, "Ca2": 1.35, "Ca3": 1.38, "Ca4": 1.41, "Ca5": 1.4, "Ca6": 1.4, "Sb1": -2.03, "Sb2": -1.43, "Sb3": -1.62, "Sb4": -1.66, "Sb5": -1.94}, "mean_basin_volumes_Å3": {"Ca": 15.3, "Zn": 19.3, "Sb": 46.5}}, "ground_state": {"method": "r²SCAN+rVV10", "program": "our DFT code", "energy_above_hull_meV_per_atom": 0, "magnetic_order": "none"}, "notes_on_the_results": {"notes": ["The remaining notes are on the crystal's structure and ground state.", "The ground state's Fermi level lies about 0.3 eV below a gap of about 1.2 eV, with 2 holes between them for every 42 atoms."]}, "run_times": {"this_property": ["Our DFT code, r²SCAN+rVV10 single point with Bader charges (42 atoms, 72 k-points): 75 s on 16 vCPUs (AMD EPYC)."]}}